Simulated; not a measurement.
{"series": "The cleavage of hcp Co on (0 0 0 1), with H between sites", "what_changes": "the coverage", "about": "These values are gathered from the members' own records, and the series may have further members that aren't given here. A pair of members is compared in the methods that have both. The methods disagree on it if two put it in opposite orders, each by more than any stated margin, and it's otherwise too close to tell if one is within that margin. Signs are counted likewise. A percentage is null where the mean size is within the margin. Agreement between methods doesn't show that they're right.", "quantities": [{"quantity": "the change in the relaxed work of separation, in eV for each guest", "methods_and_checks": ["The work of separation is the energy to part the crystal at a cut, per unit area, and so is the sum of the two new faces' energies. The rigid one moves the two sides apart with no atom relaxed, and the traction is its slope with the opening. The relaxed work's change for each guest is the guest's energy on the new face less that in the crystal, which is the segregation energy in Rice and Wang's theory of embrittlement. A negative one weakens the crystal. The number of guests is fixed, as in a fast fracture, and every cell is neutral. PBEsol relaxed a member in VASP 6.6.1 (a patched build), and any other functional is a single point on its structures, strained to its own lattice but for HSE06 and r²SCAN+rVV10. On the cases calculated so far, the main method passed its check against published measurements, most of them taken from abstracts or at second hand: against hydrogen's measured heats of adsorption on metals, less those of solution, the sign was right in 16 of 16. The size was off by 27% (0.19 eV) at the median of 16, and typically 1.3 times the measured one, and the order was right in 96% of the pairs whose measurements differ by over 30%."], "members": [{"member": "4.78 per nm²", "PBEsol": -0.62, "r2SCAN": -0.68, "RPBE": -0.64, "r2SCAN+rVV10": -0.67}, {"member": "6.37 per nm²", "PBEsol": -0.63, "r2SCAN": -0.73, "RPBE": -0.66, "r2SCAN+rVV10": -0.72}, {"member": "9.56 per nm²", "PBEsol": -0.59, "r2SCAN": -0.65, "RPBE": -0.61, "r2SCAN+rVV10": -0.64}, {"member": "19.12 per nm²", "PBEsol": -0.55, "r2SCAN": -0.56, "RPBE": -0.56, "r2SCAN+rVV10": -0.55}, {"member": "38.25 per nm²", "PBEsol": -0.59, "r2SCAN": -0.61, "RPBE": -0.59, "r2SCAN+rVV10": -0.61}], "agreement": {"margin": 0.03, "all methods": {"on_each_member's_sign": {"agree": 5, "disagree": 0}, "on_each_pair's_order": {"agree": 5, "disagree": 0, "too_close_to_tell": 5}}, "r2SCAN against PBEsol": {"on_each_member's_sign": {"agree": 5, "disagree": 0}, "on_each_pair's_order": {"agree": 6, "disagree": 0, "too_close_to_tell": 4}, "mean_difference": -0.05, "mean_absolute_difference_as_percent_of_the_mean_size": 8.4, "mean_absolute_difference_in_changes_between_members_as_percent_of_their_mean_size": 115.8}, "RPBE against PBEsol": {"on_each_member's_sign": {"agree": 5, "disagree": 0}, "on_each_pair's_order": {"agree": 5, "disagree": 0, "too_close_to_tell": 5}, "mean_difference": -0.016, "mean_absolute_difference_as_percent_of_the_mean_size": 2.7, "mean_absolute_difference_in_changes_between_members_as_percent_of_their_mean_size": 36.8}, "r2SCAN+rVV10 against PBEsol": {"on_each_member's_sign": {"agree": 5, "disagree": 0}, "on_each_pair's_order": {"agree": 6, "disagree": 0, "too_close_to_tell": 4}, "mean_difference": -0.042, "mean_absolute_difference_as_percent_of_the_mean_size": 7.0, "mean_absolute_difference_in_changes_between_members_as_percent_of_their_mean_size": 110.5}}}, {"quantity": "the change in the peak of the rigid traction, in per cent", "methods_and_checks": ["The work of separation is the energy to part the crystal at a cut, per unit area, and so is the sum of the two new faces' energies. The rigid one moves the two sides apart with no atom relaxed, and the traction is its slope with the opening. The relaxed work's change for each guest is the guest's energy on the new face less that in the crystal, which is the segregation energy in Rice and Wang's theory of embrittlement. A negative one weakens the crystal. The number of guests is fixed, as in a fast fracture, and every cell is neutral. PBEsol relaxed a member in VASP 6.6.1 (a patched build), and any other functional is a single point on its structures, strained to its own lattice but for HSE06 and r²SCAN+rVV10. On the cases calculated so far, the main method passed its check against published measurements, most of them taken from abstracts or at second hand: against hydrogen's measured heats of adsorption on metals, less those of solution, the sign was right in 16 of 16. The size was off by 27% (0.19 eV) at the median of 16, and typically 1.3 times the measured one, and the order was right in 96% of the pairs whose measurements differ by over 30%."], "members": [{"member": "4.78 per nm²", "PBEsol": -4.5, "r2SCAN": -6.7, "RPBE": -5.4, "r2SCAN+rVV10": -6.3}, {"member": "6.37 per nm²", "PBEsol": -7.2, "r2SCAN": -9.6, "RPBE": -7.7, "r2SCAN+rVV10": -9.1}, {"member": "9.56 per nm²", "PBEsol": -9.1, "r2SCAN": -14.5, "RPBE": -10.6, "r2SCAN+rVV10": -13.9}, {"member": "19.12 per nm²", "PBEsol": -15.8, "r2SCAN": -25.4, "RPBE": -17.7, "r2SCAN+rVV10": -24.4}, {"member": "38.25 per nm²", "PBEsol": -8.2, "r2SCAN": -13.6, "RPBE": -7.6, "r2SCAN+rVV10": -13.2}], "agreement": {"margin": 1.0, "all methods": {"on_each_member's_sign": {"agree": 5, "disagree": 0}, "on_each_pair's_order": {"agree": 8, "disagree": 0, "too_close_to_tell": 2}}, "r2SCAN against PBEsol": {"on_each_member's_sign": {"agree": 5, "disagree": 0}, "on_each_pair's_order": {"agree": 8, "disagree": 0, "too_close_to_tell": 2}, "mean_difference": -5.0, "mean_absolute_difference_as_percent_of_the_mean_size": 55.8, "mean_absolute_difference_in_changes_between_members_as_percent_of_their_mean_size": 72.7}, "RPBE against PBEsol": {"on_each_member's_sign": {"agree": 5, "disagree": 0}, "on_each_pair's_order": {"agree": 8, "disagree": 0, "too_close_to_tell": 2}, "mean_difference": -0.84, "mean_absolute_difference_as_percent_of_the_mean_size": 12.1, "mean_absolute_difference_in_changes_between_members_as_percent_of_their_mean_size": 24.5}, "r2SCAN+rVV10 against PBEsol": {"on_each_member's_sign": {"agree": 5, "disagree": 0}, "on_each_pair's_order": {"agree": 8, "disagree": 0, "too_close_to_tell": 2}, "mean_difference": -4.42, "mean_absolute_difference_as_percent_of_the_mean_size": 49.3, "mean_absolute_difference_in_changes_between_members_as_percent_of_their_mean_size": 68.2}}}]}